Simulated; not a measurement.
{"material": "P-3m1 SiTe₂(01-11) on Pm-3m SrZrO₃(100)", "family": "metals on semiconductors and insulators", "design": {"substrate": "SrZrO3 Pm-3m", "film": "SiTe2", "fit": 1}, "method": "One abrupt interface between two stoichiometric slabs in vacuum, at 0 K, with the film strained to the substrate. Indices are on the axes of each space group's standard setting. Each crystal was relaxed beforehand in r²SCAN+rVV10 in VASP. The learned potential PET-MAD ranked its faces and endings, and with D3 chose the arrangement, and but for magnetic metals and some other magnets set the film's thinning and inner displacements and each slab's far face, which DFT holds as they are. r²SCAN+rVV10 in our DFT code (PAW, 480 eV, dipole correction) relaxed up to 6 Å on each side of the interface, and the same atoms of each slab alone, for up to three pairs of endings. The values are those of the pair with the highest work of separation less the cost of its two cuts, which is the potential's less what the bare slabs gain in DFT. Band edges are those of the unstrained bulk crystals in HSE06, plus any spin–orbit shift from r²SCAN in VASP, lined up by the atoms' potentials in each slab's middle, and followed to the interface along any field there.", "check_against_measurements": {"summary": "The barriers were compared with published measurements on 249 pairs, whatever face was measured and with a pair's two barriers related by its measured gap, and were 0.45 eV off for electrons and 0.53 for holes (root mean square), with the largest misses on wide gaps. Their differences between two substrates under one metal beat predicting none, though for electrons only narrowly without the gaps of over 5 eV, but those between two metals on one substrate didn't: they were 0.44 eV off against 0.38, though 70% of those measured at 0.2 eV or more had the right sign. The works were compared with those of 62 pairs, mostly from liquid drops on ceramics or glass and then raised by 28% (the median by which the solid metals' calculated surface energies exceed their liquids' measured surface tensions), and were 0.76 J/m² too high on average, most of all on nitrides, SiC and diamond, and their differences were worse than predicting none (1.04 against 0.54 J/m²). The dipole is unchecked. Where two metals' barriers were calculated to differ by 0.65 eV or more, the measured difference was typically a third of that, so a ranking of metals is the calculation's, and may not hold in real contacts. The 25 electron barriers that were calculated at 0.6 eV or less, with 1.5 eV or more for holes, were 0.5 eV too low on average. About a fifth of the library was added after this comparison: most of its magnets, ordered alloys and semimetals, every crystal of over 24 atoms, and those with Pr, Nd or a noble gas. Eleven electron barriers with those metals, seven of them Cr's, were then 0.77 eV off, or 0.43 without Cr on BN, which was 2.2 eV too low. Three more were stopped unfinished.", "properties": {"electron barrier": {"bar": "missed, with an error in a change of substrate of 0.63 eV, against a bar of 0.40 and 1.31 for predicting no change", "least_change_taken_as_resolved": "0.65 eV"}, "hole barrier": {"bar": "missed, with an error in a change of substrate of 0.80 eV, against a bar of 0.40 and 1.71 for predicting no change", "least_change_taken_as_resolved": "0.8 eV"}}, "failed": {"a barrier's change between two metals on one substrate": "an error of 0.44 eV, against a bar of 0.40 and 0.38 for predicting no change", "work of separation": "an error in a change of 1.04 J/m², against a bar of 0.45 and 0.54 for predicting no change"}}, "known_limit": "Against measurements of liquid metals on crystals with a gap, this method's works of separation did worse than predicting no change. They are those of ideal, clean faces, and can be many times the measured ones, above all on diamond, SiC and nitrides.", "warnings": ["Nothing tests how far the two crystals would react in time, or whether this interface could be grown. Other faces, endings or oxygen contents can give very different values."], "caution": "Some of these results are doubtful; see the notes after them.", "substrate": {"formula": "SrZrO3", "space_group": "Pm-3m", "lattice_lengths_A": [4.14, 4.14, 4.14], "face": "(100)", "cells_in_the_ending": 1, "outer_planes_before_relaxing": "SrO, ZrO₂ at 2.1 Å", "on_the_relaxed_bare_face": "each element's outermost atom lies at a depth of 0.0 Å for O, 0.1 Å for Sr and 2.0 Å for Zr", "hse06_gap_eV": 4.85, "r2scan_rvv10_gap_without_spin_orbit_coupling_eV": 3.9, "spin_orbit_coupling_included": true, "bare_ionisation_energy_eV": 5.23, "bare_electron_affinity_eV": 0.38}, "film": {"formula": "SiTe2", "space_group": "P-3m1", "lattice_lengths_A": [3.786, 3.786, 6.783], "face": "(01-11)", "cells_in_the_ending": 1, "outer_planes_before_relaxing": "SiTe, Te at 0.6 Å, SiTe at 3.1 Å", "on_the_relaxed_bare_face": "each element's outermost atom lies at a depth of 0.0 Å for Te and 1.1 Å for Si", "note": "The lattice lengths are the unstrained crystal's, and the bare levels the strained film's.", "bare_work_function_eV": 4.85}, "fit": "5 cells of SiTe₂(01-11) on 8 of SrZrO₃(100), with [10-1-1] along [012], in 137.1 Å² and 260 atoms; the film is strained by −1.7% and −2.2% in the plane and +1.9% along its normal", "values": {"electron_barrier_eV": 3.38, "hole_barrier_eV": 1.47, "work_of_separation_J_per_m2": 0.45, "shortest_distance_across_A": 1.98, "interface_dipole_eV": 1.09}, "standard_errors": {}, "definitions": {"electron_barrier_eV": "The substrate's conduction edge less the Fermi level.", "hole_barrier_eV": "The Fermi level less the substrate's valence edge.", "work_of_separation_J_per_m2": "The energy to part the interface into two relaxed slabs, with the film still strained.", "shortest_distance_across_A": "The shortest distance between an atom of the substrate and one of the film.", "interface_dipole_eV": "How far joining raises the film's levels against the substrate's, from where a common vacuum level puts them."}, "search": ["the learned potential PET-MAD, with D3's dispersion, relaxed 32 placings of 2 pairs of endings, and has a work of separation of 0.56 J/m² for this one", "SrZrO₃ ends, before relaxing and in one cell of its face, in SrO, ZrO₂ at 2.1 Å", "SiTe₂ ends, before relaxing and in one cell of its face, in SiTe, Te at 0.6 Å, SiTe at 3.1 Å"], "other_endings": ["in the same DFT with SrZrO₃ ending in ZrO₂, SrO at 2.1 Å, which ranks 0.16 J/m² behind: electron barrier 3.81 eV, hole barrier 1.04 eV, dipole −0.17 eV and work of separation 0.31 J/m², with a bare ionisation energy of 6.06 eV for SrZrO₃ and Te–Zr nearest across (its joined cell's furthest atom, of Si, moved 1.20 Å; less sure, for a rearranged bare slab)"], "bonding": "shortest distance across 1.98 Å (Te–O, the film's atom first); contacts within 1.17 times their covalent radii and 0.7 Å of both atoms' shortest: Te–O 0.7 per nm² at 1.98 Å, Te–Sr 4.4 per nm² at 3.36–3.58 Å", "structure": {"cell_A": [[4.14, 8.28, 0.0], [-12.419, 8.28, 0.0], [0.0, 0.0, 44.8]], "symbols": "Zr O O Sr O Zr O O Sr O Zr O O Sr O Zr O O Sr O Zr O O Sr O Zr O O Sr O Zr O O Sr O Zr O O Sr O Zr O O Sr O Zr O O Sr O Zr O O Sr O Zr O O Sr O Zr O O Sr O Zr O O Sr O Zr O O Sr O Zr O O Sr O Zr O O Sr O Zr O O Sr O Zr O O Sr O Zr O O Sr O Zr O O Sr O Zr O O Sr O Zr O O Sr O Zr O O Sr O Zr O O Sr O Zr O O Sr O Zr O O Sr O Zr O O Sr O Zr O O Sr O Zr O O Sr O Zr O O Sr O Zr O O Sr O Zr O O Sr O Zr O O Sr O Zr O O Sr O Zr O O Sr O Zr O O Sr O Zr O O Sr O Zr O O Sr O Zr O O Sr O Te Si Te Te Si Te Te Si Te Te Si Te Te Si Te Te Si Te Te Si Te Te Si Te Te Si Te Te Si Te Te Si Te Te Si Te Te Si Te Te Si Te Te Si Te Te Si Te Te Si Te Te Si Te Te Si Te Te Si Te", "substrate_atoms": 200, "positions_from_the_learned_potential_A": [[-6.21, 10.34, 6.56], [-8.28, 10.34, 6.57], [-6.2, 8.28, 6.57], [-8.29, 8.27, 8.39], [-6.2, 10.35, 8.51], [-6.21, 10.35, 10.6], [-8.28, 10.35, 10.6], [-6.2, 8.28, 10.6], [-8.28, 8.28, 12.65], [-6.21, 10.35, 12.65], [-6.21, 10.35, 14.72], [-8.28, 10.35, 14.72], [-6.21, 8.28, 14.72], [-8.28, 8.28, 16.79], [-6.21, 10.35, 16.79], [-6.21, 10.35, 18.86], [-8.28, 10.35, 18.86], [-6.21, 8.28, 18.86], [-8.23, 8.25, 20.79], [-6.06, 10.12, 20.88], [-6.2, 10.38, 22.97], [-8.29, 10.16, 22.76], [-6.04, 8.31, 23.18], [-8.19, 8.42, 24.68], [-6.34, 10.7, 24.94], [-6.21, 14.48, 6.56], [-8.28, 14.48, 6.57], [-6.2, 12.42, 6.57], [-8.29, 12.41, 8.39], [-6.2, 14.49, 8.51], [-6.21, 14.49, 10.6], [-8.28, 14.49, 10.6], [-6.2, 12.42, 10.6], [-8.28, 12.42, 12.65], [-6.21, 14.49, 12.65], [-6.21, 14.49, 14.72], [-8.28, 14.49, 14.72], [-6.21, 12.42, 14.72], [-8.28, 12.42, 16.79], [-6.21, 14.49, 16.79], [-6.21, 14.49, 18.86], [-8.28, 14.49, 18.86], [-6.21, 12.42, 18.86], [-8.36, 12.48, 21.0], [-5.95, 14.72, 20.88], [-6.24, 14.49, 22.96], [-8.28, 14.63, 22.57], [-6.37, 12.44, 22.55], [-8.26, 12.42, 24.83], [-6.45, 14.12, 24.93], [-2.07, 6.2, 6.56], [-4.14, 6.2, 6.57], [-2.06, 4.14, 6.57], [-4.15, 4.13, 8.39], [-2.06, 6.21, 8.51], [-2.07, 6.21, 10.6], [-4.14, 6.21, 10.6], [-2.06, 4.14, 10.6], [-4.14, 4.14, 12.65], [-2.07, 6.21, 12.65], [-2.07, 6.21, 14.72], [-4.14, 6.21, 14.72], [-2.07, 4.14, 14.72], [-4.14, 4.14, 16.79], [-2.07, 6.21, 16.79], [-2.07, 6.21, 18.86], [-4.14, 6.21, 18.86], [-2.07, 4.14, 18.86], [-4.16, 4.11, 21.01], [-1.75, 6.35, 20.9], [-2.12, 6.22, 22.98], [-4.12, 6.26, 22.48], [-2.02, 4.14, 22.64], [-4.34, 4.14, 25.02], [-2.51, 5.91, 24.95], [-2.07, 10.34, 6.56], [-4.14, 10.34, 6.57], [-2.06, 8.28, 6.57], [-4.15, 8.27, 8.39], [-2.06, 10.35, 8.51], [-2.07, 10.35, 10.6], [-4.14, 10.35, 10.6], [-2.06, 8.28, 10.6], [-4.14, 8.28, 12.65], [-2.07, 10.35, 12.65], [-2.07, 10.35, 14.72], [-4.14, 10.35, 14.72], [-2.07, 8.28, 14.72], [-4.14, 8.28, 16.79], [-2.07, 10.35, 16.79], [-2.07, 10.35, 18.86], [-4.14, 10.35, 18.86], [-2.07, 8.28, 18.86], [-4.15, 8.33, 20.87], [-2.25, 10.23, 20.89], [-2.11, 10.39, 23.02], [-4.14, 10.75, 23.05], [-2.25, 8.29, 23.19], [-4.13, 7.96, 24.99], [-1.73, 10.48, 24.96], [-6.21, 6.2, 6.56], [-8.28, 6.2, 6.57], [-2.06, 12.42, 6.57], [-4.15, 12.41, 8.39], [-6.2, 6.21, 8.51], [-6.21, 6.21, 10.6], [-8.28, 6.21, 10.6], [-6.2, 4.14, 10.6], [-4.14, 12.42, 12.65], [-6.21, 6.21, 12.65], [-6.21, 6.21, 14.72], [-8.28, 6.21, 14.72], [-6.21, 4.14, 14.72], [-4.14, 12.42, 16.79], [-6.21, 6.21, 16.79], [-6.21, 6.21, 18.86], [-8.28, 6.21, 18.86], [-6.21, 4.14, 18.86], [-4.13, 12.45, 20.92], [-6.47, 6.34, 20.9], [-6.17, 6.19, 23.01], [-8.26, 6.14, 23.22], [-5.95, 4.16, 22.76], [-4.49, 12.44, 24.95], [-5.8, 6.17, 24.99], [-10.35, 10.34, 6.56], [0.0, 2.06, 6.57], [-10.34, 8.28, 6.57], [4.13, 8.27, 8.39], [-10.34, 10.35, 8.51], [-10.35, 10.35, 10.6], [0.0, 2.07, 10.6], [-10.34, 8.28, 10.6], [0.0, 0.0, 12.65], [-10.35, 10.35, 12.65], [-10.35, 10.35, 14.72], [0.0, 2.07, 14.72], [-10.35, 8.28, 14.72], [0.0, 0.0, 16.79], [-10.35, 10.35, 16.79], [-10.35, 10.35, 18.86], [0.0, 2.07, 18.86], [-10.35, 8.28, 18.86], [4.09, 8.26, 20.83], [-10.58, 10.23, 20.96], [-10.4, 10.35, 22.99], [0.02, 2.17, 23.42], [-10.38, 8.28, 23.29], [-8.26, 16.22, 24.89], [-9.77, 10.4, 25.14], [2.07, 6.2, 6.56], [0.0, 6.2, 6.57], [-10.34, 12.42, 6.57], [-0.01, 4.13, 8.39], [2.07, 6.21, 8.51], [2.07, 6.21, 10.6], [0.0, 6.21, 10.6], [-10.34, 12.42, 10.6], [0.0, 4.14, 12.65], [2.07, 6.21, 12.65], [2.07, 6.21, 14.72], [0.0, 6.21, 14.72], [2.07, 4.14, 14.72], [0.0, 4.14, 16.79], [2.07, 6.21, 16.79], [2.07, 6.21, 18.86], [0.0, 6.21, 18.86], [2.07, 4.14, 18.86], [-0.07, 4.2, 20.86], [1.85, 6.28, 20.93], [2.04, 6.19, 23.11], [-0.02, 6.22, 23.39], [-10.16, 12.39, 22.83], [-0.65, 4.15, 25.05], [2.64, 6.09, 24.99], [-2.07, 2.07, 6.56], [0.0, 10.34, 6.57], [2.08, 8.28, 6.57], [-0.01, 8.27, 8.39], [-2.06, 2.07, 8.51], [-2.07, 2.07, 10.6], [0.0, 10.35, 10.6], [2.08, 8.28, 10.6], [0.0, 8.28, 12.65], [-2.07, 2.07, 12.65], [-2.07, 2.07, 14.72], [0.0, 10.35, 14.72], [2.07, 8.28, 14.72], [0.0, 8.28, 16.79], [-2.07, 2.07, 16.79], [-2.07, 2.07, 18.86], [0.0, 10.35, 18.86], [2.07, 8.28, 18.86], [-0.01, 8.26, 20.81], [-1.81, 1.92, 20.9], [-2.09, 2.07, 23.0], [0.0, 10.15, 22.61], [2.12, 8.29, 23.23], [-0.03, 8.62, 24.79], [-2.52, 2.42, 24.95], [0.89, 5.62, 38.24], [0.33, 3.28, 37.33], [-2.36, 4.06, 37.31], [0.66, 3.47, 34.8], [-1.97, 4.24, 34.61], [1.29, 10.02, 34.34], [-1.56, 4.49, 31.78], [-2.33, 1.98, 31.55], [-9.93, 12.66, 31.3], [-1.87, 2.18, 28.87], [1.27, 8.02, 28.84], [0.67, 5.54, 27.96], [-0.76, 8.93, 38.24], [-1.33, 6.59, 37.33], [-4.02, 7.37, 37.31], [-1.0, 6.79, 34.8], [-3.63, 7.56, 34.61], [-4.5, 5.05, 34.34], [-3.17, 7.72, 31.79], [-4.1, 5.24, 31.79], [0.86, 7.72, 31.35], [-4.06, 4.91, 28.34], [-1.32, 11.15, 28.9], [-1.17, 8.79, 28.03], [-2.42, 12.24, 38.24], [-2.98, 9.9, 37.33], [-5.67, 10.69, 37.31], [-2.65, 10.1, 34.8], [-5.29, 10.87, 34.61], [-6.16, 8.36, 34.34], [-4.82, 11.1, 31.84], [-5.66, 8.58, 31.81], [-0.94, 10.97, 31.42], [-5.11, 8.69, 28.52], [-6.44, 6.19, 28.67], [-3.58, 12.11, 28.31], [-8.22, 7.28, 38.24], [-4.64, 13.21, 37.33], [-7.33, 14.0, 37.31], [-4.31, 13.41, 34.8], [-6.94, 14.18, 34.61], [-7.82, 11.67, 34.34], [-6.46, 14.39, 31.78], [-7.35, 11.92, 31.84], [-6.65, 6.11, 31.26], [-7.48, 11.9, 28.07], [-7.48, 9.45, 28.77], [-8.69, 7.44, 27.89], [-9.87, 10.59, 38.24], [-10.43, 8.25, 37.33], [-0.71, 0.75, 37.31], [-10.11, 8.44, 34.8], [-0.32, 0.93, 34.61], [2.95, 6.7, 34.34], [0.19, 1.19, 31.92], [3.44, 7.0, 31.75], [-8.21, 9.42, 31.21], [-8.48, 15.53, 28.81], [-9.49, 13.23, 28.88], [-10.95, 10.3, 26.79]], "relaxed_positions_A": [[-6.21, 10.34, 6.56], [-8.28, 10.34, 6.57], [-6.2, 8.28, 6.57], [-8.29, 8.27, 8.39], [-6.2, 10.35, 8.51], [-6.21, 10.35, 10.6], [-8.28, 10.35, 10.6], [-6.2, 8.28, 10.6], [-8.28, 8.28, 12.65], [-6.21, 10.35, 12.65], [-6.21, 10.35, 14.72], [-8.28, 10.35, 14.72], [-6.21, 8.28, 14.72], [-8.28, 8.28, 16.79], [-6.21, 10.35, 16.79], [-6.21, 10.35, 18.86], [-8.28, 10.35, 18.86], [-6.21, 8.28, 18.86], [-8.22, 8.23, 20.76], [-6.07, 10.17, 20.89], [-6.18, 10.39, 22.97], [-8.29, 10.19, 22.84], [-6.05, 8.31, 23.12], [-8.13, 8.43, 24.67], [-6.29, 10.63, 24.98], [-6.21, 14.48, 6.56], [-8.28, 14.48, 6.57], [-6.2, 12.42, 6.57], [-8.29, 12.41, 8.39], [-6.2, 14.49, 8.51], [-6.21, 14.49, 10.6], [-8.28, 14.49, 10.6], [-6.2, 12.42, 10.6], [-8.28, 12.42, 12.65], [-6.21, 14.49, 12.65], [-6.21, 14.49, 14.72], [-8.28, 14.49, 14.72], [-6.21, 12.42, 14.72], [-8.28, 12.42, 16.79], [-6.21, 14.49, 16.79], [-6.21, 14.49, 18.86], [-8.28, 14.49, 18.86], [-6.21, 12.42, 18.86], [-8.33, 12.53, 20.97], [-5.98, 14.68, 20.91], [-6.22, 14.51, 22.98], [-8.27, 14.67, 22.64], [-6.41, 12.45, 22.64], [-8.22, 12.43, 24.74], [-6.42, 14.11, 24.97], [-2.07, 6.2, 6.56], [-4.14, 6.2, 6.57], [-2.06, 4.14, 6.57], [-4.15, 4.13, 8.39], [-2.06, 6.21, 8.51], [-2.07, 6.21, 10.6], [-4.14, 6.21, 10.6], [-2.06, 4.14, 10.6], [-4.14, 4.14, 12.65], [-2.07, 6.21, 12.65], [-2.07, 6.21, 14.72], [-4.14, 6.21, 14.72], [-2.07, 4.14, 14.72], [-4.14, 4.14, 16.79], [-2.07, 6.21, 16.79], [-2.07, 6.21, 18.86], [-4.14, 6.21, 18.86], [-2.07, 4.14, 18.86], [-4.17, 4.1, 20.98], [-1.75, 6.34, 20.91], [-2.11, 6.23, 22.97], [-4.12, 6.28, 22.53], [-2.0, 4.14, 22.69], [-4.33, 4.14, 24.94], [-2.49, 5.92, 24.97], [-2.07, 10.34, 6.56], [-4.14, 10.34, 6.57], [-2.06, 8.28, 6.57], [-4.15, 8.27, 8.39], [-2.06, 10.35, 8.51], [-2.07, 10.35, 10.6], [-4.14, 10.35, 10.6], [-2.06, 8.28, 10.6], [-4.14, 8.28, 12.65], [-2.07, 10.35, 12.65], [-2.07, 10.35, 14.72], [-4.14, 10.35, 14.72], [-2.07, 8.28, 14.72], [-4.14, 8.28, 16.79], [-2.07, 10.35, 16.79], [-2.07, 10.35, 18.86], [-4.14, 10.35, 18.86], [-2.07, 8.28, 18.86], [-4.16, 8.32, 20.84], [-2.22, 10.25, 20.91], [-2.11, 10.39, 23.02], [-4.13, 10.76, 23.04], [-2.21, 8.3, 23.18], [-4.13, 7.97, 24.92], [-1.76, 10.47, 24.99], [-6.21, 6.2, 6.56], [-8.28, 6.2, 6.57], [-2.06, 12.42, 6.57], [-4.15, 12.41, 8.39], [-6.2, 6.21, 8.51], [-6.21, 6.21, 10.6], [-8.28, 6.21, 10.6], [-6.2, 4.14, 10.6], [-4.14, 12.42, 12.65], [-6.21, 6.21, 12.65], [-6.21, 6.21, 14.72], [-8.28, 6.21, 14.72], [-6.21, 4.14, 14.72], [-4.14, 12.42, 16.79], [-6.21, 6.21, 16.79], [-6.21, 6.21, 18.86], [-8.28, 6.21, 18.86], [-6.21, 4.14, 18.86], [-4.15, 12.43, 20.87], [-6.46, 6.32, 20.91], [-6.17, 6.19, 23.0], [-8.25, 6.14, 23.22], [-5.92, 4.16, 22.81], [-4.47, 12.43, 24.94], [-5.82, 6.2, 25.0], [-10.35, 10.34, 6.56], [0.0, 2.06, 6.57], [-10.34, 8.28, 6.57], [4.13, 8.27, 8.39], [-10.34, 10.35, 8.51], [-10.35, 10.35, 10.6], [0.0, 2.07, 10.6], [-10.34, 8.28, 10.6], [0.0, 0.0, 12.65], [-10.35, 10.35, 12.65], [-10.35, 10.35, 14.72], [0.0, 2.07, 14.72], [-10.35, 8.28, 14.72], [0.0, 0.0, 16.79], [-10.35, 10.35, 16.79], [-10.35, 10.35, 18.86], [0.0, 2.07, 18.86], [-10.35, 8.28, 18.86], [4.08, 8.25, 20.8], [-10.59, 10.21, 20.98], [-10.39, 10.34, 22.97], [0.03, 2.12, 23.47], [-10.33, 8.3, 23.35], [-8.28, 16.24, 24.83], [-9.77, 10.44, 25.25], [2.07, 6.2, 6.56], [0.0, 6.2, 6.57], [-10.34, 12.42, 6.57], [-0.01, 4.13, 8.39], [2.07, 6.21, 8.51], [2.07, 6.21, 10.6], [0.0, 6.21, 10.6], [-10.34, 12.42, 10.6], [0.0, 4.14, 12.65], [2.07, 6.21, 12.65], [2.07, 6.21, 14.72], [0.0, 6.21, 14.72], [2.07, 4.14, 14.72], [0.0, 4.14, 16.79], [2.07, 6.21, 16.79], [2.07, 6.21, 18.86], [0.0, 6.21, 18.86], [2.07, 4.14, 18.86], [-0.08, 4.21, 20.81], [1.89, 6.26, 20.95], [2.03, 6.19, 23.11], [-0.02, 6.22, 23.41], [-10.15, 12.39, 22.87], [-0.64, 4.15, 24.98], [2.64, 6.08, 25.01], [-2.07, 2.07, 6.56], [0.0, 10.34, 6.57], [2.08, 8.28, 6.57], [-0.01, 8.27, 8.39], [-2.06, 2.07, 8.51], [-2.07, 2.07, 10.6], [0.0, 10.35, 10.6], [2.08, 8.28, 10.6], [0.0, 8.28, 12.65], [-2.07, 2.07, 12.65], [-2.07, 2.07, 14.72], [0.0, 10.35, 14.72], [2.07, 8.28, 14.72], [0.0, 8.28, 16.79], [-2.07, 2.07, 16.79], [-2.07, 2.07, 18.86], [0.0, 10.35, 18.86], [2.07, 8.28, 18.86], [-0.01, 8.27, 20.8], [-1.82, 1.93, 20.92], [-2.08, 2.06, 23.0], [0.01, 10.17, 22.64], [2.09, 8.28, 23.23], [-0.04, 8.61, 24.76], [-2.49, 2.41, 24.97], [0.94, 5.66, 38.24], [0.38, 3.32, 37.32], [-2.31, 4.1, 37.31], [0.71, 3.51, 34.79], [-1.93, 4.28, 34.6], [1.34, 10.06, 34.33], [-1.56, 4.49, 31.82], [-2.36, 1.98, 31.54], [-9.91, 12.62, 31.27], [-1.9, 2.14, 28.88], [1.23, 7.97, 28.82], [0.68, 5.45, 27.93], [-0.72, 8.97, 38.24], [-1.28, 6.63, 37.32], [-3.97, 7.41, 37.31], [-0.95, 6.83, 34.79], [-3.58, 7.6, 34.6], [-4.46, 5.09, 34.33], [-3.13, 7.76, 31.89], [-4.12, 5.25, 31.75], [0.87, 7.7, 31.35], [-4.15, 4.94, 28.31], [-1.36, 11.13, 28.89], [-1.21, 8.75, 28.04], [-2.37, 12.28, 38.24], [-2.93, 9.94, 37.32], [-5.63, 10.72, 37.31], [-2.61, 10.14, 34.79], [-5.24, 10.91, 34.6], [-6.11, 8.4, 34.33], [-4.8, 11.14, 31.91], [-5.63, 8.6, 31.68], [-0.91, 10.97, 31.41], [-5.1, 8.7, 28.69], [-6.5, 6.14, 28.65], [-3.66, 12.05, 28.4], [-8.17, 7.31, 38.24], [-4.59, 13.25, 37.32], [-7.28, 14.04, 37.31], [-4.26, 13.45, 34.79], [-6.89, 14.22, 34.6], [-7.77, 11.71, 34.33], [-6.47, 14.4, 31.86], [-7.35, 11.9, 31.8], [-6.63, 6.13, 31.25], [-7.44, 11.87, 27.98], [-7.5, 9.44, 28.74], [-8.72, 7.44, 27.82], [-9.82, 10.63, 38.24], [-10.38, 8.29, 37.32], [-0.66, 0.79, 37.31], [-10.06, 8.48, 34.79], [-0.27, 0.97, 34.6], [3.0, 6.74, 34.33], [0.16, 1.2, 31.94], [3.43, 6.98, 31.66], [-8.21, 9.41, 31.18], [-8.5, 15.45, 28.86], [-9.47, 13.11, 28.83], [-10.86, 10.2, 26.89]], "largest_force_eV_per_A": 0.029}, "notes_on_the_results": {"warnings": ["The joined cell has rearranged, moving an atom of Te in SiTe₂ by 1.5 Å, and another search could end elsewhere.", "The crystals have begun to react or mix, and the values include that. These atoms have lost at least half of their shortest bonds to their own crystal, and are bonded to the other: 1 Te of SiTe₂ (from Si to O).", "Alone, the slab of SiTe₂ has rearranged, moving an atom of Te by 2.1 Å. Its bare levels are that slab's, and the work is measured against it."]}, "run_times": ["structure search with the learned potential PET-MAD and D3 (260 atoms): 1,228 s on 16 vCPUs (AMD EPYC).", "r²SCAN+rVV10 potentials and edges of a bulk crystal in our DFT code (5 atoms): 4 s on 16 vCPUs (AMD EPYC).", "HSE06 band edges of a bulk crystal in our DFT code (5 atoms): 7 s on 16 vCPUs (AMD EPYC).", "r²SCAN+rVV10 relaxation of a slab in our DFT code, 5 runs (60 to 260 atoms): 111 to 3,028 s each on 16 vCPUs (Intel Xeon).", "r²SCAN+rVV10 single point of a slab in our DFT code, 2 runs (260 atoms): 238 to 321 s each on 60 vCPUs (Intel Xeon).", "r²SCAN+rVV10 single point of a slab in our DFT code, 3 runs (60 to 200 atoms): 74 to 347 s each on 16 vCPUs (Intel Xeon)."]}